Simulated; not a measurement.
{"material": "I-42d ZnCN₂(110) on R-3m AgScO₂(0001)", "family": "junctions of semiconductors and insulators", "design": {"substrate": "AgScO2", "film": "ZnCN2", "fit": 1}, "method": "One abrupt interface between two stoichiometric slabs in vacuum, at 0 K, with the film strained to the substrate. Indices are on the axes of each space group's standard setting. Each crystal was relaxed beforehand in r²SCAN+rVV10 in VASP. The learned potential PET-MAD ranked its faces and endings, and with D3 chose the arrangement, and but for magnetic metals and some other magnets set the film's thinning and inner displacements and each slab's far face, which DFT holds as they are. r²SCAN+rVV10 in our DFT code (PAW, 480 eV, dipole correction) relaxed up to 6 Å on each side of the interface, and the same atoms of each slab alone, for up to three pairs of endings. The values are those of the pair with the highest work of separation less the cost of its two cuts, which is the potential's less what the bare slabs gain in DFT. Band edges are those of the unstrained bulk crystals in HSE06, plus any spin–orbit shift from r²SCAN in VASP, lined up by the atoms' potentials in each slab's middle, and followed to the interface along any field there.", "check_against_measurements": {"summary": "The valence offsets were compared with published measurements on 103 pairs, whatever face was measured, and the conduction offsets on 40, many of them derived from measured gaps. They were 0.91 and 0.93 eV off (root mean square). Half of the valence offsets were within 0.38 eV, but 19 missed by over 1 eV, and the worst by 3.9 eV. Sorted afterwards, those with a face that is said to be made neutral by a partly filled plane, or with a warning of a field, did no better than predicting no change, and those with a gap of over 6 eV were about 1.2 eV off. The work and the dipole are unchecked. About a fifth of the library was added after this comparison: most of its magnets, ordered alloys and semimetals, every crystal of over 24 atoms, and those with Pr, Nd or a noble gas.", "properties": {"valence offset": {"bar": "missed, with a mean error in a change of 0.92 eV, against a bar of 0.35 and 1.76 for predicting no change", "least_change_taken_as_resolved": "0.95 eV"}, "conduction offset": {"bar": "missed, with a mean error in a change of 0.70 eV, against a bar of 0.35 and 1.42 for predicting no change", "least_change_taken_as_resolved": "0.95 eV"}}}, "known_limit": "Our DFT code often warns that a k-mesh, which is shifted off Γ, lacks the crystal's symmetry. For 107 bulk crystals with that warning, the HSE06 gaps were within 0.1 eV of VASP's. Its effect on the slabs is untested.", "warnings": ["Nothing tests how far the two crystals would react in time, or whether this interface could be grown. Other faces, endings or oxygen contents can give very different values."], "caution": "Some of these results are doubtful; see the notes after them.", "substrate": {"formula": "AgScO2", "space_group": "R-3m", "lattice_lengths_A": [3.199, 3.199, 18.572], "face": "(0001)", "cells_in_the_ending": 2, "outer_planes_before_relaxing": "Ag, O₂ at 2.1 Å", "on_the_relaxed_bare_face": "each element's outermost atom lies at a depth of 0.0 Å for Ag, 1.4 Å for O and 2.4 Å for Sc", "hse06_gap_eV": 3.52, "r2scan_rvv10_gap_without_spin_orbit_coupling_eV": 2.52, "spin_orbit_coupling_included": true, "bare_ionisation_energy_eV": 4.56, "bare_electron_affinity_eV": 1.04}, "film": {"formula": "ZnCN2", "space_group": "I-42d", "lattice_lengths_A": [8.693, 8.693, 5.449], "face": "(110)", "cells_in_the_ending": 1, "outer_planes_before_relaxing": "N, ZnC at 0.5 Å, N₂ at 0.8 Å, ZnC at 1.1 Å", "on_the_relaxed_bare_face": "each element's outermost atom lies at a depth of 0.0 Å for N, 0.3 Å for C and 0.8 Å for Zn", "note": "The lattice lengths are the unstrained crystal's, and the bare levels the strained film's.", "hse06_gap_eV": 4.92, "r2scan_rvv10_gap_without_spin_orbit_coupling_eV": 3.79, "spin_orbit_coupling_included": true, "bare_ionisation_energy_eV": 7.3, "bare_electron_affinity_eV": 2.38}, "fit": "2 cells of ZnCN₂(110) on 8 of AgScO₂(0001), with [001] along [1-100], in 70.9 Å² and 192 atoms; the film is strained by +4.1% and +1.7% in the plane and −3.1% along its normal", "values": {"valence_offset_eV": -2.66, "conduction_offset_eV": -1.27, "work_of_separation_J_per_m2": 0.71, "shortest_distance_across_A": 2.16, "interface_dipole_eV": 0.07, "alignment": "staggered (type II), with the lower conduction edge in ZnCN₂ and the higher valence edge in AgScO₂"}, "standard_errors": {}, "definitions": {"valence_offset_eV": "The film's valence edge less the substrate's.", "conduction_offset_eV": "The film's conduction edge less the substrate's.", "work_of_separation_J_per_m2": "The energy to part the interface into two relaxed slabs, with the film still strained.", "shortest_distance_across_A": "The shortest distance between an atom of the substrate and one of the film.", "interface_dipole_eV": "How far joining raises the film's levels against the substrate's, from where a common vacuum level puts them."}, "search": ["the learned potential PET-MAD, with D3's dispersion, relaxed 32 placings, and has a work of separation of 0.91 J/m² for this one", "AgScO₂(0001) is made neutral by a partly filled outer plane, and ends, before relaxing and in 2 cells of its face, in Ag, O₂ at 2.1 Å", "ZnCN₂ ends, before relaxing and in one cell of its face, in N, ZnC at 0.5 Å, N₂ at 0.8 Å, ZnC at 1.1 Å"], "other_endings": [], "bonding": "shortest distance across 2.16 Å (N–Ag, the film's atom first); contacts within 1.17 times their covalent radii and 0.7 Å of both atoms' shortest: N–Ag 5.6 per nm² at 2.16–2.38 Å, Zn–Ag 4.2 per nm² at 2.61–2.75 Å", "structure": {"cell_A": [[-4.799, -2.771, 0.0], [6.399, -11.083, 0.0], [0.0, 0.0, 50.4]], "symbols": "Ag O O Sc Sc O O Ag Ag O O Sc Sc O O Ag Ag O O Sc Sc O O Ag Ag O O Sc Sc O O Ag Ag O O Sc Sc O O Ag Ag O O Sc Sc O O Ag Ag O O Sc Sc O O Ag Ag O O Sc Sc O O Ag Ag O O Sc Sc O O Ag Ag O O Sc Sc O O Ag Ag O O Sc Sc O O Ag Ag O O Sc Sc O O Ag N C Zn N N Zn C N N C Zn N N Zn C N N C Zn N N Zn C N N C Zn N N Zn C N N C Zn N N Zn C N N C Zn N N Zn C N N C Zn N N Zn C N N C Zn N N Zn C N N C Zn N N Zn C N N C Zn N N Zn C N N C Zn N N Zn C N N C Zn N N Zn C N", "substrate_atoms": 96, "positions_from_the_learned_potential_A": [[0.1, -9.17, 7.66], [1.59, -8.31, 9.13], [-1.59, -8.3, 9.05], [3.18, -7.39, 10.07], [0.02, -7.37, 10.19], [-0.03, -9.25, 11.15], [1.62, -6.45, 11.14], [1.6, -6.47, 13.21], [0.0, -9.24, 13.21], [1.6, -6.47, 15.27], [-0.0, -9.24, 15.27], [3.2, -5.54, 16.3], [1.6, -8.31, 16.3], [0.0, -7.39, 17.33], [3.2, -7.39, 17.33], [3.2, -7.39, 19.4], [0.0, -7.39, 19.4], [3.24, -7.36, 21.43], [-0.03, -7.39, 21.45], [0.04, -9.21, 22.53], [1.6, -6.48, 22.42], [1.64, -8.28, 23.47], [3.17, -5.57, 23.56], [3.17, -7.29, 25.04], [-1.5, -6.4, 7.66], [-0.01, -5.54, 9.13], [-3.19, -5.53, 9.05], [1.58, -4.62, 10.07], [-1.58, -4.6, 10.19], [-1.63, -6.48, 11.15], [0.02, -3.68, 11.14], [0.0, -3.69, 13.21], [-1.6, -6.47, 13.21], [-0.0, -3.69, 15.27], [-1.6, -6.47, 15.27], [1.6, -2.77, 16.3], [0.0, -5.54, 16.3], [-1.6, -4.62, 17.33], [1.6, -4.62, 17.33], [1.6, -4.62, 19.4], [-1.6, -4.62, 19.4], [1.64, -4.61, 21.43], [-1.63, -4.62, 21.46], [-1.6, -6.45, 22.57], [0.01, -3.69, 22.39], [0.03, -5.52, 23.46], [1.56, -2.81, 23.49], [1.19, -4.7, 25.07], [-3.1, -3.63, 7.66], [-1.61, -2.77, 9.13], [1.61, -13.84, 9.05], [-0.02, -1.85, 10.07], [3.22, -12.91, 10.19], [-3.23, -3.71, 11.15], [4.82, -11.99, 11.14], [-1.6, -0.92, 13.21], [-3.2, -3.69, 13.21], [-1.6, -0.92, 15.27], [-3.2, -3.69, 15.27], [0.0, -0.0, 16.3], [-1.6, -2.77, 16.3], [-3.2, -1.85, 17.33], [0.0, -1.85, 17.33], [0.0, -1.85, 19.4], [-3.2, -1.85, 19.4], [0.02, -1.82, 21.43], [-3.22, -1.88, 21.44], [-3.23, -3.72, 22.59], [4.78, -11.98, 22.39], [-1.59, -2.76, 23.44], [6.36, -11.08, 23.53], [-1.3, -2.11, 25.35], [1.7, -11.94, 7.66], [3.19, -11.08, 9.13], [0.01, -11.07, 9.05], [4.78, -10.16, 10.07], [1.62, -10.14, 10.19], [1.57, -12.02, 11.15], [3.22, -9.22, 11.14], [3.2, -9.24, 13.21], [1.6, -12.01, 13.21], [3.2, -9.24, 15.27], [1.6, -12.01, 15.27], [4.8, -8.31, 16.3], [3.2, -11.08, 16.3], [1.6, -10.16, 17.33], [4.8, -10.16, 17.33], [4.8, -10.16, 19.4], [1.6, -10.16, 19.4], [4.83, -10.12, 21.42], [1.6, -10.14, 21.44], [1.64, -11.97, 22.51], [3.21, -9.23, 22.46], [3.24, -11.07, 23.44], [-0.0, -11.07, 23.5], [5.01, -10.24, 25.02], [0.13, -7.72, 42.74], [-1.02, -7.94, 42.5], [1.55, -3.79, 41.91], [2.56, -5.39, 42.26], [-2.57, -4.72, 42.05], [1.8, -7.19, 41.98], [-1.41, -4.43, 41.76], [-0.3, -4.09, 41.38], [1.43, -7.08, 39.93], [0.6, -7.89, 39.56], [-0.25, -3.69, 39.38], [-0.21, -8.76, 39.24], [1.79, -3.91, 39.23], [2.61, -5.8, 39.01], [-2.23, -5.81, 38.86], [-1.44, -4.98, 38.45], [2.46, -6.19, 37.04], [1.33, -6.42, 36.63], [-1.08, -4.99, 36.44], [0.18, -6.63, 36.27], [-0.22, -3.16, 36.21], [-0.68, -8.45, 36.04], [0.93, -2.96, 35.85], [-2.74, -5.49, 35.45], [-1.11, -8.37, 34.06], [2.98, -6.51, 33.65], [-2.56, -5.18, 33.45], [2.27, -7.44, 33.29], [-0.53, -5.36, 33.24], [0.24, -7.26, 33.07], [0.18, -4.43, 32.88], [0.9, -3.52, 32.47], [0.07, -7.57, 31.04], [-1.05, -7.84, 30.66], [1.4, -3.67, 30.55], [2.58, -5.3, 30.32], [-2.57, -4.62, 30.26], [1.74, -7.11, 30.08], [-1.42, -4.32, 29.95], [-0.3, -3.99, 29.6], [1.33, -7.03, 28.06], [0.5, -7.83, 27.67], [-0.21, -3.67, 27.61], [-0.3, -8.71, 27.38], [1.69, -3.94, 27.07], [2.55, -5.73, 27.23], [-2.3, -5.73, 26.97], [-1.55, -4.83, 26.87], [-0.67, -0.79, 42.74], [4.58, -12.1, 42.5], [2.35, -10.72, 41.91], [3.36, -12.32, 42.26], [3.03, -8.88, 42.05], [-3.8, -3.04, 41.98], [4.19, -8.59, 41.76], [0.5, -11.02, 41.38], [-4.17, -2.92, 39.93], [-0.2, -0.96, 39.56], [0.55, -10.62, 39.38], [-1.01, -1.83, 39.24], [2.59, -10.84, 39.23], [3.41, -12.73, 39.01], [3.37, -9.96, 38.86], [4.16, -9.13, 38.45], [-3.14, -2.03, 37.04], [2.13, -13.35, 36.63], [4.52, -9.14, 36.44], [5.78, -10.78, 36.27], [0.58, -10.09, 36.21], [-1.48, -1.52, 36.04], [1.73, -9.88, 35.85], [2.86, -9.65, 35.45], [-1.91, -1.45, 34.06], [-2.62, -2.35, 33.65], [3.04, -9.33, 33.45], [-3.33, -3.28, 33.29], [5.07, -9.52, 33.24], [-0.56, -0.33, 33.07], [0.98, -11.36, 32.88], [1.69, -10.45, 32.47], [-0.77, -0.63, 31.04], [4.54, -11.97, 30.58], [2.08, -10.53, 30.52], [3.4, -12.2, 30.12], [2.95, -8.76, 30.19], [-3.8, -3.05, 30.21], [4.11, -8.53, 29.89], [0.45, -11.04, 29.52], [-4.22, -2.82, 28.16], [-0.25, -0.82, 27.75], [0.5, -10.58, 27.53], [-1.09, -1.69, 27.44], [2.48, -10.72, 27.3], [3.37, -12.37, 27.93], [3.21, -9.8, 26.94], [3.95, -8.9, 26.56]], "relaxed_positions_A": [[0.1, -9.17, 7.66], [1.59, -8.31, 9.13], [-1.59, -8.3, 9.05], [3.18, -7.39, 10.07], [0.02, -7.37, 10.19], [-0.03, -9.25, 11.15], [1.62, -6.45, 11.14], [1.6, -6.47, 13.21], [0.0, -9.24, 13.21], [1.6, -6.47, 15.27], [0.0, -9.24, 15.27], [3.2, -5.54, 16.3], [1.6, -8.31, 16.3], [0.0, -7.39, 17.33], [3.2, -7.39, 17.33], [3.2, -7.39, 19.4], [0.0, -7.39, 19.4], [3.24, -7.38, 21.46], [-0.04, -7.41, 21.48], [0.04, -9.23, 22.55], [1.59, -6.51, 22.4], [1.64, -8.3, 23.5], [3.17, -5.59, 23.61], [3.13, -7.32, 25.02], [-1.5, -6.4, 7.66], [-0.01, -5.54, 9.13], [-3.19, -5.53, 9.05], [1.58, -4.62, 10.07], [-1.58, -4.6, 10.19], [-1.63, -6.48, 11.15], [0.02, -3.68, 11.14], [0.0, -3.69, 13.21], [-1.6, -6.47, 13.21], [0.0, -3.69, 15.27], [-1.6, -6.47, 15.27], [1.6, -2.77, 16.3], [0.0, -5.54, 16.3], [-1.6, -4.62, 17.33], [1.6, -4.62, 17.33], [1.6, -4.62, 19.4], [-1.6, -4.62, 19.4], [1.64, -4.62, 21.46], [-1.64, -4.65, 21.49], [-1.61, -6.46, 22.6], [0.0, -3.71, 22.38], [0.03, -5.53, 23.49], [1.54, -2.83, 23.55], [1.18, -4.68, 25.07], [-3.1, -3.63, 7.66], [-1.61, -2.77, 9.13], [1.61, -13.84, 9.05], [-0.02, -1.85, 10.07], [3.22, -12.91, 10.19], [-3.23, -3.71, 11.15], [4.82, -11.99, 11.14], [-1.6, -0.92, 13.21], [-3.2, -3.69, 13.21], [-1.6, -0.92, 15.27], [-3.2, -3.69, 15.27], [0.0, 0.0, 16.3], [-1.6, -2.77, 16.3], [-3.2, -1.85, 17.33], [0.0, -1.85, 17.33], [0.0, -1.85, 19.4], [-3.2, -1.85, 19.4], [0.02, -1.84, 21.45], [-3.23, -1.89, 21.47], [-3.23, -3.74, 22.6], [4.76, -11.99, 22.36], [-1.59, -2.77, 23.47], [6.36, -11.11, 23.58], [-1.18, -2.07, 25.31], [1.7, -11.94, 7.66], [3.19, -11.08, 9.13], [0.01, -11.07, 9.05], [4.78, -10.16, 10.07], [1.62, -10.14, 10.19], [1.57, -12.02, 11.15], [3.22, -9.22, 11.14], [3.2, -9.24, 13.21], [1.6, -12.01, 13.21], [3.2, -9.24, 15.27], [1.6, -12.01, 15.27], [4.8, -8.31, 16.3], [3.2, -11.08, 16.3], [1.6, -10.16, 17.33], [4.8, -10.16, 17.33], [4.8, -10.16, 19.4], [1.6, -10.16, 19.4], [4.84, -10.14, 21.45], [1.6, -10.17, 21.47], [1.64, -11.98, 22.53], [3.21, -9.24, 22.47], [3.26, -11.09, 23.49], [-0.01, -11.08, 23.55], [5.02, -10.22, 25.03], [0.14, -7.65, 42.72], [-1.0, -7.88, 42.48], [1.56, -3.73, 41.89], [2.58, -5.33, 42.25], [-2.55, -4.66, 42.04], [1.81, -7.13, 41.96], [-1.39, -4.37, 41.74], [-0.29, -4.03, 41.36], [1.44, -7.01, 39.91], [0.62, -7.82, 39.54], [-0.23, -3.63, 39.36], [-0.19, -8.7, 39.22], [1.8, -3.85, 39.22], [2.63, -5.74, 38.99], [-2.22, -5.74, 38.84], [-1.42, -4.91, 38.43], [2.47, -6.12, 37.02], [1.35, -6.36, 36.62], [-1.06, -4.92, 36.42], [0.19, -6.56, 36.25], [-0.21, -3.1, 36.19], [-0.66, -8.39, 36.02], [0.94, -2.89, 35.83], [-2.73, -5.43, 35.43], [-1.09, -8.31, 34.04], [3.0, -6.45, 33.63], [-2.54, -5.11, 33.44], [2.28, -7.38, 33.27], [-0.52, -5.3, 33.22], [0.25, -7.19, 33.06], [0.2, -4.37, 32.86], [0.91, -3.46, 32.46], [0.08, -7.53, 31.05], [-1.06, -7.79, 30.68], [1.39, -3.58, 30.5], [2.57, -5.25, 30.37], [-2.6, -4.53, 30.22], [1.74, -7.06, 30.05], [-1.43, -4.27, 29.93], [-0.31, -3.96, 29.57], [1.32, -6.99, 28.06], [0.49, -7.83, 27.7], [-0.19, -3.71, 27.56], [-0.31, -8.72, 27.43], [1.72, -3.96, 27.11], [2.54, -5.79, 27.06], [-2.31, -5.72, 26.99], [-1.61, -4.78, 26.88], [-0.66, -0.73, 42.72], [4.6, -12.03, 42.48], [2.36, -10.66, 41.89], [3.38, -12.26, 42.25], [3.05, -8.81, 42.04], [-3.79, -2.97, 41.96], [4.21, -8.53, 41.74], [0.51, -10.95, 41.36], [-4.16, -2.86, 39.91], [-0.18, -0.9, 39.54], [0.57, -10.56, 39.36], [-0.99, -1.77, 39.22], [2.6, -10.77, 39.22], [3.43, -12.67, 38.99], [3.38, -9.9, 38.84], [4.18, -9.07, 38.43], [-3.12, -1.97, 37.02], [2.15, -13.28, 36.62], [4.54, -9.08, 36.42], [5.79, -10.72, 36.25], [0.59, -10.03, 36.19], [-1.46, -1.46, 36.02], [1.74, -9.82, 35.83], [2.87, -9.59, 35.43], [-1.89, -1.38, 34.04], [-2.6, -2.29, 33.63], [3.06, -9.27, 33.44], [-3.32, -3.22, 33.27], [5.08, -9.45, 33.22], [-0.55, -0.26, 33.06], [1.0, -11.29, 32.86], [1.71, -10.38, 32.46], [-0.72, -0.58, 31.04], [4.55, -11.92, 30.67], [2.12, -10.52, 30.47], [3.38, -12.16, 30.34], [2.95, -8.71, 30.18], [-3.81, -2.91, 30.13], [4.12, -8.49, 29.88], [0.46, -11.01, 29.51], [-4.2, -2.79, 28.07], [-0.22, -0.83, 27.7], [0.5, -10.58, 27.5], [-1.04, -1.72, 27.44], [2.46, -10.8, 27.21], [3.35, -12.54, 27.23], [3.19, -9.84, 26.91], [3.91, -8.91, 26.61]], "largest_force_eV_per_A": 0.061}, "notes_on_the_results": {"warnings": ["Alone, the slab of AgScO₂ has states deep in its gap, as a face that isn't fully reconstructed does. Its bare levels, the dipole and the work may therefore be far from a real surface's, and so may the line-up where the crystals hardly bond.", "The joined cell has rearranged, moving an atom of Ag in AgScO₂ by 2.1 Å, and another search could end elsewhere.", "Alone, the slab of AgScO₂ has rearranged, moving an atom of Ag by 1.8 Å, much as in the joined cell. Its bare levels are that slab's, and the work is measured against it."]}, "run_times": ["structure search with the learned potential PET-MAD and D3 (192 atoms): 613 s on 16 vCPUs (AMD EPYC).", "r²SCAN+rVV10 potentials and edges of a bulk crystal in our DFT code, 2 runs (4 to 16 atoms): 5 to 10 s each on 16 vCPUs (AMD EPYC).", "HSE06 band edges of a bulk crystal in our DFT code, 2 runs (4 to 16 atoms): 9 to 15 s each on 16 vCPUs (AMD EPYC).", "r²SCAN+rVV10 relaxation of a slab in our DFT code, 3 runs (96 to 192 atoms): 90 to 1,074 s each on 16 vCPUs (Intel Xeon).", "r²SCAN+rVV10 single point of a slab in our DFT code, 3 runs (96 to 192 atoms): 42 to 222 s each on 16 vCPUs (AMD EPYC, Intel Xeon)."]}